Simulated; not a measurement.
{"title": "Ordered monolayers of R–COOH (R = undecyl) on bare RuAl(110)", "method": "Plane-wave PAW DFT in VASP 6.6.1, at 0 K with no vibrations. rev-vdW-DF2 relaxed the structures, and r²SCAN+rVV10, optB88-vdW and BEEF-vdW are single points on those. The three vdW-DFs use VASP's recommended PAW datasets at 500 eV, and r²SCAN+rVV10 harder ones at 600 eV. The single points have real-space projectors, a dipole correction and on a metal a finer mesh of k-points than the relaxations. Smearing is Gaussian, of 0.15 eV on a metal and otherwise 0.03, and energies are extrapolated to none. At each density, rigid molecules with extended chains were packed from random starts, the learned potential PET-MAD-S with D3 relaxed and varied the best of those, and DFT relaxed the lowest few. The free molecule is the lowest of up to four conformers, with its chain extended. Where a layer seemed to lie too high it had a further start, which was built from a like layer with another tail or on a like face, or came from a longer search on the potential.", "known_errors": "This kind of calculation missed our marks against measured monolayers, each of which was compared at its measured density, or else at the one with the lowest energy per molecule. For 33 layers the change of work function was off by 0.5 to 0.6 eV (69 to 87%, by the functional), mostly too negative, which is about as poor as guessing one value. Only 8 of those were measured from a clean face, and there rev-vdW-DF2 was off by 0.4 eV (56%). The tilts of 22 were off by 23° (109%), mostly too large. The thicknesses of 13 were off by 18%, and the densities of 18 by 19%, both mostly too small. The energies are unchecked. A second, harder search of 55 random layers found a packing over 0.1 eV lower for 3 of them, by up to 0.3 eV (16%). It moved their changes of work function, which depend strongly on the packing, by about 0.14 eV (12%) on average, and by up to 1.6 eV. Finer k-points moved 16 layers' energies by at most 0.02 eV (0.3% on average). The layer is a perfect crystal with at most three molecules in its cell, on a flat face. So small a cell can space the heads unevenly, which overstates a layer's crowding. A real layer has disordered chains, domains and pinholes, and may rebuild the face, as thiolates do on Cu, Ag and Au by binding adatoms. The search started from the stated form of the head, with acidic protons free to move, so another form may be lower. No barrier to forming the layer, or to its falling apart, was calculated. The energies leave out the entropy that a gas loses on binding, and any solvent, so they don't by themselves say which density forms. ", "face": {"name": "bare RuAl(110)", "made": "The slab was cut from the bulk crystal, with 4 atomic layers. The lowest 2 are held at the bulk's places. It keeps the lattice constants of r²SCAN+rVV10, and was relaxed again in each layer's own cell.", "caveat": "In r²SCAN+rVV10 this slab is slightly lower with weak magnetic moments, which may be an artefact of the functional."}, "molecule": {"formula": "C₁₂H₂₄O₂", "smiles": "OC(=O)CCCCCCCCCCC", "R": "undecyl"}, "equation": "R–COOH → RCOO* + ½ H₂", "notation": "* marks what is on the face, and a negative energy is downhill from the clean face and the gas. A tilt is from the face's normal, and the thickness runs from the clean face's highest atom to each molecule's highest, both other than H, and is averaged over the cell's molecules. The change of work function is that of the vacuum level over the face, against that under the slab.", "layers": [{"molecules_per_nm²": 5.32, "area_per_molecule_Å²": 18.8, "molecules_in_the_cell": 2, "k_points": "6×8", "energy_of_the_equation_per_molecule_eV": {"rev-vdW-DF2": -2.21, "r²SCAN+rVV10": -2.3, "optB88-vdW": -2.72, "BEEF-vdW": -1.67}, "energy_per_area_in_rev-vdW-DF2_eV_per_nm²": -11.7, "change_of_work_function_eV": {"rev-vdW-DF2": -1.53, "r²SCAN+rVV10": -1.58, "optB88-vdW": -1.49, "BEEF-vdW": -1.4}, "work_function_of_the_clean_slab_eV": {"rev-vdW-DF2": 4.94, "r²SCAN+rVV10": 4.81, "optB88-vdW": 4.91, "BEEF-vdW": 4.91}, "tilt_of_each_tail_degrees": [28, 28], "thickness_Å": 15.4, "gauche_bonds_within_the_cell's_tails": 0, "each_molecule's_bonds_to_the_face_Å": ["O–Al 1.90, O–Ru 2.16", "O–Al 1.89, O–Ru 2.13"], "packings_relaxed_with_the_potential": 80, "DFT's_other_packings_above_it_eV_per_molecule": [0.02, 0.02]}, {"molecules_per_nm²": 3.99, "area_per_molecule_Å²": 25.1, "molecules_in_the_cell": 1, "k_points": "7×10", "energy_of_the_equation_per_molecule_eV": {"rev-vdW-DF2": -2.19, "r²SCAN+rVV10": -2.22, "optB88-vdW": -2.67, "BEEF-vdW": -1.82}, "energy_per_area_in_rev-vdW-DF2_eV_per_nm²": -8.8, "change_of_work_function_eV": {"rev-vdW-DF2": -1.36, "r²SCAN+rVV10": -1.4, "optB88-vdW": -1.32, "BEEF-vdW": -1.25}, "work_function_of_the_clean_slab_eV": {"rev-vdW-DF2": 4.95, "r²SCAN+rVV10": 4.8, "optB88-vdW": 4.91, "BEEF-vdW": 4.9}, "tilt_of_each_tail_degrees": [46], "thickness_Å": 13.0, "gauche_bonds_within_the_cell's_tails": 0, "each_molecule's_bonds_to_the_face_Å": ["O–Al 1.92, O–Ru 2.13"], "packings_relaxed_with_the_potential": 80, "DFT's_other_packings_above_it_eV_per_molecule": [0.06, 0.06, 0.13]}, {"molecules_per_nm²": 3.19, "area_per_molecule_Å²": 31.3, "molecules_in_the_cell": 2, "k_points": "5×6", "energy_of_the_equation_per_molecule_eV": {"rev-vdW-DF2": -2.09, "r²SCAN+rVV10": -2.17, "optB88-vdW": -2.53, "BEEF-vdW": -1.69}, "energy_per_area_in_rev-vdW-DF2_eV_per_nm²": -6.7, "change_of_work_function_eV": {"rev-vdW-DF2": -1.16, "r²SCAN+rVV10": -1.22, "optB88-vdW": -1.13, "BEEF-vdW": -1.06}, "work_function_of_the_clean_slab_eV": {"rev-vdW-DF2": 4.95, "r²SCAN+rVV10": 4.81, "optB88-vdW": 4.92, "BEEF-vdW": 4.91}, "tilt_of_each_tail_degrees": [57, 56], "thickness_Å": 11.0, "gauche_bonds_within_the_cell's_tails": 0, "each_molecule's_bonds_to_the_face_Å": ["O–Al 1.91, O–Ru 2.18", "O–Al 1.89, O–Ru 2.14"], "packings_relaxed_with_the_potential": 80, "DFT's_other_packings_above_it_eV_per_molecule": [0.02, 0.02]}], "between_the_densities": {"molecules_per_nm²_with_the_lowest_energy_per_molecule": {"rev-vdW-DF2": 5.32, "r²SCAN+rVV10": 5.32, "optB88-vdW": 5.32, "BEEF-vdW": 3.99}, "one_density_is_within_0.05_eV_of_the_lowest_in_every_method": false, "energy_of_each_added_molecule_eV": {"from 3.19 to 3.99 per nm²": {"rev-vdW-DF2": -2.6, "r²SCAN+rVV10": -2.4, "optB88-vdW": -3.2, "BEEF-vdW": -2.3}, "from 3.99 to 5.32 per nm²": {"rev-vdW-DF2": -2.3, "r²SCAN+rVV10": -2.5, "optB88-vdW": -2.9, "BEEF-vdW": -1.2}}, "note": "An added molecule's energy is a small difference between two layers, which magnifies their errors several times."}, "structure_of_one_layer": {"molecules_per_nm²": 5.32, "cell_Å": [[-5.954, 4.21, 0.0], [-2.977, -4.21, 0.0], [0.0, 0.0, 42.0]], "atoms_Å": ["Ru -2.98 2.10 1.00 held", "Al -1.49 0.00 1.00 held", "Ru -2.98 0.00 3.10 held", "Al -4.47 -2.10 3.10 held", "Ru -2.96 2.16 5.36", "Al -4.42 0.05 5.16", "Ru -6.04 -0.17 7.11", "Al -4.61 1.92 7.57", "Ru -2.98 -2.10 1.00 held", "Al -7.44 0.00 1.00 held", "Ru 0.00 0.00 3.10 held", "Al -1.49 -2.10 3.10 held", "Ru -3.02 -2.08 5.23", "Al -1.46 0.01 5.21", "Ru -2.97 -0.04 7.30", "Al -4.43 -2.17 7.65", "Ru -5.95 2.10 1.00 held", "Al -4.47 0.00 1.00 held", "Ru -5.95 0.00 3.10 held", "Al -4.47 2.10 3.10 held", "Ru -5.92 2.11 5.22", "Al -7.51 0.06 5.13", "Ru -2.89 -4.20 7.36", "Al -1.47 -2.09 7.24", "O -7.86 -2.20 9.45", "C -8.15 -1.10 10.07", "O -8.61 -0.07 9.50", "C -7.88 -1.10 11.55", "C -7.83 0.25 12.25", "C -7.30 0.07 13.68", "C -7.21 1.34 14.52", "C -6.64 1.07 15.91", "C -6.52 2.31 16.80", "C -5.96 2.02 18.19", "C -5.86 3.26 19.07", "C -5.32 2.98 20.48", "C -5.23 4.24 21.34", "C -4.75 3.96 22.77", "H -6.92 -1.64 11.68", "H -8.64 -1.75 12.02", "H -8.82 0.72 12.25", "H -7.17 0.93 11.68", "H -7.95 -0.66 14.21", "H -6.31 -0.41 13.64", "H -6.57 2.08 14.00", "H -8.21 1.81 14.61", "H -5.64 0.60 15.81", "H -7.27 0.32 16.43", "H -5.88 3.06 16.29", "H -7.52 2.78 16.90", "H -6.60 1.27 18.69", "H -4.96 1.55 18.09", "H -6.85 3.74 19.15", "H -5.20 4.00 18.58", "H -4.33 2.50 20.41", "H -5.98 2.25 20.98", "H -6.22 4.73 21.37", "H -4.54 4.95 20.85", "H -3.76 3.48 22.77", "H -4.68 4.89 23.36", "H -5.45 3.29 23.29", "O -2.96 -0.21 9.42", "C -3.81 -0.90 10.05", "O -4.59 -1.77 9.50", "C -4.03 -0.64 11.52", "C -2.86 -0.03 12.27", "C -3.28 0.39 13.69", "C -2.16 0.96 14.55", "C -2.64 1.40 15.93", "C -1.53 1.94 16.82", "C -2.00 2.37 18.21", "C -0.87 2.90 19.09", "C -1.32 3.31 20.50", "C -0.17 3.83 21.36", "C -0.59 4.19 22.78", "H -4.35 -1.59 11.99", "H -4.90 0.04 11.56", "H -2.47 0.83 11.70", "H -2.02 -0.75 12.33", "H -4.10 1.13 13.62", "H -3.72 -0.49 14.20", "H -1.36 0.20 14.66", "H -1.70 1.82 14.03", "H -3.12 0.54 16.44", "H -3.43 2.16 15.82", "H -0.74 1.17 16.93", "H -1.04 2.80 16.32", "H -2.78 3.15 18.11", "H -2.49 1.52 18.71", "H -0.40 3.76 18.59", "H -0.08 2.12 19.17", "H -1.79 2.45 21.00", "H -2.10 4.09 20.42", "H 0.28 4.71 20.87", "H 0.63 3.06 21.40", "H -0.99 3.32 23.31", "H 0.26 4.58 23.37", "H -1.37 4.97 22.77"]}, "run_times": ["rev-vdW-DF2 relaxation of a molecule in VASP, with the learned potential PET-MAD-S choosing the steps, 2 runs (38 atoms): 547 to 549 s each on 32 vCPUs (AMD EPYC).", "single points of a molecule in VASP, in rev-vdW-DF2, optB88-vdW, BEEF-vdW (38 atoms): 533 s on 32 vCPUs (AMD EPYC).", "single points of a molecule in VASP, in r²SCAN+rVV10 (38 atoms): 637 s on 32 vCPUs (AMD EPYC).", "rev-vdW-DF2 relaxation of a molecule in VASP, with the learned potential PET-MAD-S choosing the steps (2 atoms): 160 s on 8 vCPUs (AMD EPYC).", "single points of a molecule in VASP, in rev-vdW-DF2, optB88-vdW, BEEF-vdW (2 atoms): 206 s on 8 vCPUs (AMD EPYC).", "single points of a molecule in VASP, in r²SCAN+rVV10 (2 atoms): 183 s on 8 vCPUs (AMD EPYC).", "search over packings with the learned potential PET-MAD-S and D3, 2 runs (98 to 114 atoms): 350 to 500 s each on 32 vCPUs (AMD EPYC, Intel Xeon).", "rev-vdW-DF2 relaxation in VASP, with the learned potential PET-MAD-S choosing the steps, 10 runs (53 to 114 atoms): 765 to 5,861 s each on 32 vCPUs (AMD EPYC, Intel Xeon).", "rev-vdW-DF2 relaxation in VASP, with the learned potential PET-MAD-S choosing the steps, 9 runs (16 to 40 atoms): 523 to 2,120 s each on 16 vCPUs (AMD EPYC, Intel Xeon).", "single points in VASP, in rev-vdW-DF2, optB88-vdW, BEEF-vdW, 6 runs (53 to 114 atoms): 1,242 to 5,508 s each on 32 vCPUs (AMD EPYC, Intel Xeon).", "single points in VASP, in rev-vdW-DF2, optB88-vdW, BEEF-vdW, 6 runs (16 to 40 atoms): 1,184 to 2,850 s each on 16 vCPUs (AMD EPYC, Intel Xeon).", "single points in VASP, in r²SCAN+rVV10, 6 runs (16 to 114 atoms): 1,364 to 7,154 s each on 32 vCPUs (AMD EPYC, Intel Xeon).", "single points in VASP, in rev-vdW-DF2, with spin, 3 runs (53 to 114 atoms): 473 to 1,177 s each on 32 vCPUs (Intel Xeon).", "search over packings with the learned potential PET-MAD-S and D3 (53 atoms): 250 s on 16 vCPUs (Intel Xeon)."]}